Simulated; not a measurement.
{"property": "nucleation of a metal on a surface: a small cluster, flat against heaped", "metal": "Ti", "atoms": 6, "substrate": "β-Si₃N₄(10-10) with 4.5 NH₂ and 4.5 NH per nm²", "series": ["Ti clusters on β-Si₃N₄(10-10) with 4.5 NH₂ and 4.5 NH per nm², by the number of atoms", "Clusters of 6 atoms on β-Si₃N₄(10-10) with 4.5 NH₂ and 4.5 NH per nm², by the metal", "Clusters of 6 Ti atoms, by the substrate"], "slab": "The slab was cut from the bulk crystal, with six planes of Si. Its lowest layers are held at the bulk's places, and their cut bonds are capped with H. Its top was annealed with the learned potential PET-MAD-S 1.6, and r²SCAN+rVV10 then chose among several forms. Its cell has 120 atoms.", "method": "Plane-wave PAW DFT, with a dipole correction, a 2×2 k-mesh and 0.03 eV of Gaussian smearing, from which the energies are extrapolated to none. r²SCAN+rVV10 (cutoff 510 eV) chose the structures. PBEsol (510 eV) and rev-vdW-DF2 (510 eV) relaxed those again wherever they give a value, with no wider search. All are on r²SCAN+rVV10's lattice. HSE06+D3(BJ) (510 eV) gives single points on r²SCAN+rVV10's structures. In the DFT code each final energy had a search for lower electronic states with collinear spins, which doesn't try every magnetic order. There is no spin–orbit, zero-point or thermal term, and no vibrations were calculated. The free atom is in each method's lowest state, which needn't be the real atom's.", "search": "The learned potentials PET-MAD-S v1.6.0 and PET-OMat-S v1.0.0 (with D3) and a third one relaxed 530 random, grown and altered starts, and any that split or came within 4.3 Å of its periodic image was dropped. r²SCAN+rVV10 at 450 eV on a 1×1 k-mesh shifted off Γ began to relax 20 of their low structures, and went on with 4, of which 2 had the full settings. A potential also chose some of the relaxations' steps, but every structure here ends on DFT's own forces (at most 0.06 eV/Å, or 0.08 in the other relaxed methods).", "definitions": "A cluster is heaped if an atom sits on top of others, or stands over 1.2 Å above one and clearly further from the slab, so an upright one counts. Any other is called flat, and can be tilted, puckered or even three-dimensional. Either may be a saddle. One under which a bond of the slab has parted counts apart, as reacted. Reactions, alloying and defects weren't searched for. But for their difference, the energies are of the lower of flat and heaped, and a positive binding is a gain.", "known_errors": "This method missed our own marks against measurements. In r²SCAN+rVV10, dimers' binding on metals had a median error of 47% (0.09 eV; always guessing the measured median gives 34%), too strong in 6 of 14, with the right sign in 10 of 11 changes over 0.1 eV. Lone atoms' binding, nearly all on metals, had a median error of 26% (0.53 eV; always guessing the measured median gives 15%), too strong in 21 of 26, with the right sign in 48 of 62 changes over 0.1 eV. Whether the flat cluster of six is the lower gave the observed wetting in 50 of 59 pairs, and wrongly said 'wets' in 9 and 'does not wet' in 0, while guessing that metals alone are wetted gets 50. No nitride, silica or passivated face was among these. A search of twice the effort from another seed, on 25 random pairs of this sort, ended over 0.1 eV lower for 8 of 129 structures and as much higher for 1 (by at most 1.2 eV, or 11% of that one's binding against free atoms). It found 6 forms that the first hadn't, and missed 3. With a denser mesh (and a metal one layer thicker) or a wider sheet, the binding per atom of 12 clusters of four against free atoms moved by at most 0.09 eV (2%). Heaped less flat moved by at most 0.11 eV (10% of its mean size), but for one case whose new search missed the lowest heap, by 2.0 eV.", "doubts": ["Some of these results are doubtful; see the notes after them."], "energies_eV": {"binding per atom, against lone adatoms": {"r²SCAN+rVV10": 1.51, "PBEsol": 2.06, "rev-vdW-DF2": 1.89, "HSE06+D3(BJ)": 1.29}, "binding of the last atom, against a lone adatom": {"r²SCAN+rVV10": 2.07, "PBEsol": 2.31, "rev-vdW-DF2": 2.19}, "energy per atom over the bulk metal": {"r²SCAN+rVV10": 1.89, "PBEsol": 1.93, "rev-vdW-DF2": 1.84}, "binding per atom, against free atoms": {"r²SCAN+rVV10": 2.99, "PBEsol": 3.89, "rev-vdW-DF2": 3.55, "HSE06+D3(BJ)": 2.75}, "binding against two clusters, of 4 and 2 atoms": {"r²SCAN+rVV10": 2.79, "PBEsol": 2.24, "rev-vdW-DF2": 2.8, "HSE06+D3(BJ)": 2.43}, "binding against two clusters, of 3 and 3 atoms": {"r²SCAN+rVV10": 2.27, "PBEsol": 2.35, "rev-vdW-DF2": 2.34}}, "agreement_on_the_sign": {"binding per atom, against lone adatoms": "all 4 methods agree"}, "forms_not_found": {"flat": "Of the flat structures that r²SCAN+rVV10 followed, 3 reacted with the surface and 2 became heaped."}, "reacted_over_the_lowest_intact_in_r²SCAN+rVV10_eV": -3.71, "structures_in_r²SCAN+rVV10": {"surface_cell_ang": [[11.56, 0.0], [-1.57, 11.45]], "heaped": {"shape": "three-dimensional", "raised_atoms": 3, "distances_between_neighbours_ang": [2.42, 2.47, 2.53, 2.55, 2.61, 2.63, 2.63, 2.64, 2.86, 2.9, 2.97, 3.05, 3.06], "each_atom's_nearest_in_the_slab_ang": ["N 2.28, N 2.39, N 2.44, H 2.46", "H 3.95", "N 2.14, N 2.24", "H 4.31", "N 2.20", "H 3.23"], "heights_over_the_clean_slab's_highest_atom_but_H_ang": [-0.6, 1.9, 0.98, 3.42, 1.06, 1.81], "largest_move_of_a_slab_atom_but_H_ang": 1.49, "bader_charge_e": 1.3, "atoms'_Hirshfeld_moments_muB": [1.4, 1.0, -1.0, 1.4, -0.2, 1.5], "moment_of_the_cell_muB": 4.0, "highest_filled_and_lowest_empty_level_on_the_mesh_from_the_vacuum_eV": [-3.14, -2.42], "binding_within_the_cluster_lifted_off_and_frozen_eV": 13.46, "binding_of_that_frozen_cluster_to_the_slab_eV": 4.45, "distance_to_its_periodic_image_ang": 7.7, "atoms_from_its_middle_ang": ["Ti -0.12 -0.67 -2.03", "Ti 0.31 -1.28 0.47", "Ti 2.03 0.48 -0.45", "Ti 0.21 0.66 1.99", "Ti -0.46 1.34 -0.37", "Ti -1.99 -0.53 0.38"], "nearest_slab_atoms_ang": ["N 2.76 2.31 -1.27", "N -0.56 3.29 -1.39", "N 3.89 -0.39 -1.36", "N 0.70 0.34 -3.91", "N 0.28 -2.41 -3.62", "N -1.92 -0.53 -3.66", "H -2.41 -0.25 -2.81", "Si 1.79 1.49 -2.79", "H 0.17 3.83 -0.93", "H 2.33 3.14 -0.88", "H -1.45 3.75 -1.12", "H 0.86 -3.01 -3.04", "H 4.70 0.14 -1.02", "H 4.05 -1.33 -1.01", "Si 1.32 -1.19 -4.36", "Si -0.92 0.71 -4.36", "H 3.73 2.52 -1.46"]}, "reacted": {"shape": "three-dimensional", "distances_between_neighbours_ang": [2.56, 2.59, 2.59, 2.6, 2.61, 2.68, 2.69, 2.76, 2.78, 2.83, 2.98, 3.33], "each_atom's_nearest_in_the_slab_ang": ["H 1.92", "H 1.89, N 2.23, N 2.28", "H 1.80, N 2.12, N 2.36", "H 3.25", "H 1.70, H 1.95, N 2.23, N 2.28", "H 1.95, N 2.21, N 2.40"], "heights_over_the_clean_slab's_highest_atom_but_H_ang": [1.86, 0.61, 0.83, 1.9, -0.49, -0.42], "slab_bonds_parted": {"H–N": 2}, "largest_move_of_a_slab_atom_but_H_ang": 0.24, "bader_charge_e": 3.07, "atoms'_Hirshfeld_moments_muB": [-1.0, 0.6, 1.3, 1.7, -1.3, 0.7], "moment_of_the_cell_muB": 2.0, "highest_filled_and_lowest_empty_level_on_the_mesh_from_the_vacuum_eV": [-2.98, -2.43], "distance_to_its_periodic_image_ang": 7.4, "atoms_from_its_middle_ang": ["Ti -0.73 -0.55 1.15", "Ti 1.13 0.78 -0.11", "Ti -0.95 2.61 0.12", "Ti 1.64 -1.53 1.18", "Ti -1.58 0.19 -1.21", "Ti 0.49 -1.51 -1.13"], "nearest_slab_atoms_ang": ["H -0.38 1.39 -1.07", "H -1.31 -1.55 -0.38", "N 0.97 2.98 -0.70", "N -0.49 -0.69 -2.94", "N 3.22 1.29 -0.69", "N -2.63 1.20 -2.95", "N -1.25 4.82 -0.65", "N 1.70 -2.59 -2.90", "H -3.29 1.70 -2.35", "H 2.25 -3.15 -2.24", "H 1.53 3.66 -0.18", "H 3.44 2.20 -0.29", "H -0.54 5.35 -0.15", "H 3.91 0.62 -0.35", "H -2.15 5.26 -0.38", "H -1.11 -4.02 -0.18", "N 2.23 0.18 -3.14", "H -3.28 -2.28 -0.17", "Si 0.55 0.49 -3.60", "Si 3.29 1.37 -2.45", "H 4.50 -1.38 -0.37", "N 0.08 2.13 -3.27", "Si 1.09 3.24 -2.39", "Si -1.57 2.43 -3.63", "Si -1.35 -1.76 -3.94", "Si 2.77 -1.39 -3.61"]}}, "states_in_HSE06+D3(BJ)": {"heaped": {"moment_of_the_cell_muB": 4.0, "highest_filled_and_lowest_empty_level_on_the_mesh_from_the_vacuum_eV": [-3.21, -2.07]}, "clean slab": {"band_edges_from_the_vacuum_on_a_2x2_mesh_through_Gamma_eV": [-5.44, -0.76]}}, "lone_adatom": {"binding_against_the_free_atom_eV": {"r²SCAN+rVV10": 1.47, "PBEsol": 1.83, "rev-vdW-DF2": 1.65, "HSE06+D3(BJ)": 1.46}, "in_r²SCAN+rVV10": {"each_atom's_nearest_in_the_slab_ang": ["N 2.26, N 2.40, N 2.47, H 2.54, H 2.55"], "heights_over_the_clean_slab's_highest_atom_but_H_ang": [-0.46], "largest_move_of_a_slab_atom_but_H_ang": 0.8, "bader_charge_e": 0.37, "atoms'_Hirshfeld_moments_muB": [3.0], "moment_of_the_cell_muB": 4.0, "highest_filled_and_lowest_empty_level_on_the_mesh_from_the_vacuum_eV": [-2.23, -1.64]}}, "free_atom's_unpaired_electrons": {"r²SCAN+rVV10": 4.0, "PBEsol": 4.0, "rev-vdW-DF2": 3.5, "HSE06+D3(BJ)": 2.0}, "bulk_metal_cohesive_energy_eV": {"r²SCAN+rVV10": 4.88, "PBEsol": 5.82, "rev-vdW-DF2": 5.38}, "clean_slab_in_r²SCAN+rVV10": {"band_edges_from_the_vacuum_on_a_2x2_mesh_through_Gamma_eV": [-4.8, -0.71]}, "other_runs": "Those of the lone adatom, the clean slab and the other references are in this pair's record of two atoms, and each smaller cluster's in its own.", "notes_on_the_results": {"doubts": ["Under the lone adatom, a slab atom over 4.5 Å away moved by 0.8 Å, so its energy may include a change of the surface itself.", "Under the flat cluster of 5, a slab atom over 4.5 Å away moved by 1.2 Å, so its energy may include a change of the surface itself.", "Under the heaped cluster, a slab atom over 4.5 Å away moved by 1.1 Å, so its energy may include a change of the surface itself.", "With 2, 3, 4, 5 and 6 Ti a reacted structure lies lower in r²SCAN+rVV10, so the intact ones that the energies use are only metastable."]}, "run_times": ["relaxations with a learned potential, and not DFT, 4 runs (126 atoms): 2 to 74 s each on one shared H100.", "search for a cluster's structures on the learned potential PET-MAD-S v1.6.0 (126 atoms): 2,229 s on 8 vCPUs (Intel Xeon).", "search for a cluster's structures on the learned potential PET-OMat-S v1.0.0 (126 atoms): 1,239 s on 8 vCPUs (AMD EPYC).", "r²SCAN+rVV10 points of a first look at a cluster (first steps chosen on PET-MAD-S v1.6.0, corrected to them), in the DFT code, 7 runs (126 atoms): 22 to 47 s each on one H100.", "r²SCAN+rVV10 points of a first look at a cluster (first steps chosen on PET-OMat-S v1.0.0, corrected to them), in the DFT code, 5 runs (126 atoms): 22 to 25 s each on one H100.", "r²SCAN+rVV10 points of a first look at a cluster, in the DFT code, 8 runs (126 atoms): 14 to 26 s each on one H100.", "r²SCAN+rVV10 points that relax a cluster, in the DFT code (126 atoms): 33 s on one H100.", "r²SCAN+rVV10 points that relax a cluster (first steps chosen on PET-MAD-S v1.6.0, corrected to them), in the DFT code, 3 runs (126 atoms): 31 to 97 s each on one H100.", "r²SCAN+rVV10 points that relax a cluster, with the search for lower states, in the DFT code (126 atoms): 92 s on one H100.", "r²SCAN+rVV10 points that relax a cluster, with the search for lower states (first steps chosen on PET-MAD-S v1.6.0, corrected to them), in the DFT code (126 atoms): 171 s on one H100.", "PBEsol points that relax a cluster, with the search for lower states, in the DFT code (126 atoms): 54 s on one H100.", "rev-vdW-DF2 points that relax a cluster, with the search for lower states, in the DFT code (126 atoms): 59 s on one H100.", "HSE06+D3(BJ) single point of a cluster on its slab, with the search for lower states, in the DFT code (126 atoms): 243 s on one H100.", "r²SCAN+rVV10 single points of a cluster lifted off its slab, with the search for lower states, in the DFT code (6 atoms): 45 s on one H100."]}